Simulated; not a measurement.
{"material": "amorphous Si₄₁Sc₂₂Ta₂₁La₁₆ oxynitride with 9% N", "family": "silicate, aluminate and oxynitride glasses", "design": {"Al": 0, "Mg": 0, "Sr": 0, "La": 16, "Y": 0, "Sc": 22, "Ta": 21, "Ti": 0, "nitrogen": 9}, "nominal_atomic_percent": {"Si": 14.47, "Sc": 7.77, "Ta": 7.41, "La": 5.65, "O": 58.87, "N": 5.82}, "method": "One small cell of this glass, which a learned potential quenched from the melt. r²SCAN in the DFT code relaxed the atoms without spin, in a cell whose volume the potential had set, and HSE06 was run on the result. A gap lies between a cell's highest filled and lowest empty levels at Γ, so tail and defect states count. The formation energy is from the elements' crystals and O₂ and N₂ molecules, with no correction. The quench is many orders of magnitude faster than any real melt's, and the glass has no hydrogen or pores, so a deposited film may be denser or lighter. This composition may crystallise, unmix or lose nitrogen when it is really melted.", "check_against_measurements": "None of these values has been checked against measurements.", "atoms_in_the_cell": {"La": 5, "N": 5, "O": 48, "Sc": 6, "Si": 12, "Ta": 6}, "shows_crystalline_order": false, "formation_energy_ev_per_atom": -3.044, "r2scan_gap_ev": 3.689, "hse06_gap_ev": 4.722, "relaxation": {"converged": true, "steps": 13, "energy_change_ev": -0.234, "largest_force_left_ev_per_angstrom": 0.042}, "structure_from_the_learned_potential": {"cubic_cell_side_angstrom": 10.458, "positions_angstrom": {"La": [[0.524, 0.721, 1.748], [5.801, 1.306, 6.308], [1.236, 9.641, 8.867], [9.925, 5.031, 10.454], [5.39, 6.368, 2.006]], "N": [[10.079, 5.216, 7.731], [6.016, 7.466, 10.269], [1.118, 0.778, 6.31], [7.364, 4.374, 0.952], [8.387, 10.02, 2.272]], "O": [[2.115, 1.34, 8.8], [4.707, 10.248, 0.985], [7.46, 1.853, 3.356], [1.717, 3.377, 7.054], [8.889, 3.253, 9.152], [0.667, 6.34, 4.266], [7.013, 2.12, 8.099], [0.889, 5.522, 1.847], [9.628, 2.952, 1.723], [7.559, 9.59, 9.704], [3.326, 6.871, 4.333], [0.206, 7.475, 9.063], [4.654, 6.894, 7.952], [4.573, 10.071, 4.833], [4.624, 3.092, 4.5], [5.688, 7.921, 5.779], [6.865, 4.719, 8.401], [9.419, 2.596, 6.318], [2.676, 1.266, 3.815], [2.346, 2.576, 1.495], [5.106, 5.38, 5.869], [4.863, 3.276, 9.967], [3.558, 8.524, 9.678], [8.024, 5.524, 6.203], [6.796, 3.344, 5.879], [2.27, 5.894, 7.015], [8.554, 7.52, 3.375], [9.104, 0.243, 7.319], [3.93, 4.439, 2.2], [3.524, 1.372, 6.562], [1.61, 4.572, 9.395], [2.894, 8.729, 6.474], [0.178, 8.55, 2.005], [6.595, 4.697, 3.622], [8.52, 7.614, 0.735], [3.931, 5.935, 10.401], [9.34, 4.7, 3.603], [7.156, 1.601, 0.248], [9.477, 0.617, 4.593], [7.054, 10.09, 4.772], [5.879, 8.414, 3.061], [1.475, 3.851, 3.903], [10.153, 0.38, 10.112], [1.72, 9.277, 4.027], [8.139, 7.177, 8.533], [3.386, 7.992, 1.778], [9.747, 7.717, 6.49], [2.101, 10.007, 0.618]], "Sc": [[8.55, 0.948, 9.147], [3.185, 4.074, 0.224], [9.221, 6.594, 4.934], [6.635, 10.279, 0.983], [6.485, 6.409, 7.168], [1.765, 7.588, 2.942]], "Si": [[8.114, 0.369, 3.721], [7.547, 7.969, 9.895], [5.785, 8.986, 4.54], [0.488, 5.01, 3.335], [9.891, 1.017, 6.15], [2.109, 1.834, 7.297], [4.518, 7.176, 9.558], [3.494, 9.238, 0.746], [1.32, 4.78, 7.789], [9.036, 8.422, 2.133], [9.731, 6.94, 7.878], [5.759, 4.205, 4.938]], "Ta": [[3.587, 6.964, 6.14], [2.611, 10.334, 5.21], [8.372, 3.87, 7.288], [6.698, 3.312, 9.853], [8.066, 3.557, 2.559], [3.035, 3.054, 3.201]]}}, "structure_relaxed_by_dft": {"cubic_cell_side_angstrom": 10.458, "positions_angstrom": {"La": [[0.551, 0.681, 1.85], [5.786, 1.355, 6.271], [1.231, 9.702, 8.9], [9.903, 5.161, 10.359], [5.465, 6.352, 2.046]], "N": [[10.051, 5.228, 7.668], [6.059, 7.464, 10.278], [1.154, 0.861, 6.235], [7.41, 4.343, 0.95], [8.366, 9.939, 2.304]], "O": [[1.996, 1.451, 8.778], [4.756, 10.211, 1.042], [7.395, 1.764, 3.346], [1.756, 3.456, 6.987], [8.919, 3.282, 9.14], [0.635, 6.286, 4.127], [7.054, 2.152, 8.104], [0.876, 5.289, 1.735], [9.589, 2.747, 1.799], [7.562, 9.624, 9.7], [3.288, 6.911, 4.388], [0.196, 7.49, 8.965], [4.635, 6.839, 7.999], [4.567, 10.091, 4.847], [4.627, 3.115, 4.525], [5.638, 7.959, 5.87], [6.881, 4.733, 8.4], [9.398, 2.577, 6.338], [2.728, 1.257, 3.786], [2.389, 2.578, 1.503], [5.117, 5.416, 5.841], [4.866, 3.326, 10.003], [3.593, 8.527, 9.715], [7.977, 5.525, 6.182], [6.795, 3.372, 5.89], [2.212, 5.984, 7.0], [8.497, 7.378, 3.276], [9.313, 0.227, 7.434], [3.91, 4.484, 2.245], [3.545, 1.382, 6.622], [1.618, 4.632, 9.354], [2.878, 8.763, 6.476], [0.182, 8.465, 2.034], [6.598, 4.664, 3.603], [8.581, 7.623, 0.659], [3.947, 5.965, 0.004], [9.339, 4.609, 3.559], [7.16, 1.634, 0.231], [9.429, 0.576, 4.639], [7.05, 10.043, 4.832], [5.848, 8.348, 3.158], [1.462, 3.797, 3.893], [10.14, 0.375, 10.231], [1.629, 9.343, 4.061], [8.133, 7.221, 8.471], [3.371, 8.011, 1.829], [9.703, 7.709, 6.359], [2.133, 10.044, 0.641]], "Sc": [[8.619, 0.979, 9.193], [3.147, 4.131, 0.266], [9.199, 6.515, 4.852], [6.661, 10.326, 0.976], [6.471, 6.389, 7.175], [1.792, 7.65, 3.011]], "Si": [[8.083, 0.302, 3.742], [7.57, 7.996, 9.858], [5.754, 8.981, 4.594], [0.48, 4.928, 3.252], [9.916, 1.01, 6.162], [2.115, 1.896, 7.271], [4.548, 7.179, 9.59], [3.512, 9.239, 0.78], [1.313, 4.824, 7.756], [9.034, 8.356, 2.114], [9.717, 6.972, 7.772], [5.769, 4.228, 4.929]], "Ta": [[3.588, 7.028, 6.176], [2.613, 10.373, 5.192], [8.352, 3.863, 7.284], [6.687, 3.329, 9.851], [8.07, 3.462, 2.531], [3.045, 3.065, 3.19]]}}, "run_times": ["a learned potential's quench at 7 K/ps in LAMMPS, 4 melts to a run, 4 runs (399 to 402 atoms): 2,473 to 3,801 s each on 4 vCPUs (AMD EPYC, Intel Xeon).", "a learned potential's quench of 6 small cells in LAMMPS (82 atoms): 240 s on 4 vCPUs (AMD EPYC).", "r²SCAN relaxation, 6 runs (77 to 82 atoms): 58 to 120 s each on 16 vCPUs (Intel Xeon).", "r²SCAN single point, 6 runs (77 to 82 atoms): 11 to 29 s each on 16 vCPUs (AMD EPYC, Intel Xeon).", "HSE06 single point, 6 runs (77 to 82 atoms): 24 to 35 s each on 16 vCPUs (Intel Xeon)."]}